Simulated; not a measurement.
{"material": "Pnma YAlO₃(100) on Fm-3m Li₂Se(110)", "family": "junctions of semiconductors and insulators", "design": {"substrate": "Li2Se", "film": "YAlO3", "fit": 1}, "method": "One abrupt interface between two stoichiometric slabs in vacuum, at 0 K, with the film strained to the substrate. Indices are on the axes of each space group's standard setting. Each crystal was relaxed beforehand in r²SCAN+rVV10 in VASP. The learned potential PET-MAD ranked its faces and endings, and with D3 chose the arrangement, and but for magnetic metals and some other magnets set the film's thinning and inner displacements and each slab's far face, which DFT holds as they are. r²SCAN+rVV10 in our DFT code (PAW, 480 eV, dipole correction) relaxed up to 6 Å on each side of the interface, and the same atoms of each slab alone, for up to three pairs of endings. The values are those of the pair with the highest work of separation less the cost of its two cuts, which is the potential's less what the bare slabs gain in DFT. Band edges are those of the unstrained bulk crystals in HSE06, plus any spin–orbit shift from r²SCAN in VASP, lined up by the atoms' potentials in each slab's middle, and followed to the interface along any field there.", "check_against_measurements": {"summary": "The valence offsets were compared with published measurements on 103 pairs, whatever face was measured, and the conduction offsets on 40, many of them derived from measured gaps. They were 0.91 and 0.93 eV off (root mean square). Half of the valence offsets were within 0.38 eV, but 19 missed by over 1 eV, and the worst by 3.9 eV. Sorted afterwards, those with a face that is said to be made neutral by a partly filled plane, or with a warning of a field, did no better than predicting no change, and those with a gap of over 6 eV were about 1.2 eV off. The work and the dipole are unchecked. About a fifth of the library was added after this comparison: most of its magnets, ordered alloys and semimetals, every crystal of over 24 atoms, and those with Pr, Nd or a noble gas.", "properties": {"valence offset": {"bar": "missed, with a mean error in a change of 0.92 eV, against a bar of 0.35 and 1.76 for predicting no change", "least_change_taken_as_resolved": "0.95 eV"}, "conduction offset": {"bar": "missed, with a mean error in a change of 0.70 eV, against a bar of 0.35 and 1.42 for predicting no change", "least_change_taken_as_resolved": "0.95 eV"}}}, "known_limit": "Our DFT code often warns that a k-mesh, which is shifted off Γ, lacks the crystal's symmetry. For 107 bulk crystals with that warning, the HSE06 gaps were within 0.1 eV of VASP's. Its effect on the slabs is untested.", "warnings": ["Nothing tests how far the two crystals would react in time, or whether this interface could be grown. Other faces, endings or oxygen contents can give very different values."], "caution": "Some of these results are doubtful; see the notes after them.", "substrate": {"formula": "Li2Se", "space_group": "Fm-3m", "lattice_lengths_A": [5.954, 5.954, 5.954], "face": "(110)", "cells_in_the_ending": 1, "outer_planes_before_relaxing": "Li₂Se, Li₂Se at 2.1 Å", "on_the_relaxed_bare_face": "each element's outermost atom lies at a depth of 0.0 Å for Se and 0.1 Å for Li", "hse06_gap_eV": 3.68, "r2scan_rvv10_gap_without_spin_orbit_coupling_eV": 3.4, "spin_orbit_coupling_included": true, "bare_ionisation_energy_eV": 5.78, "bare_electron_affinity_eV": 2.1}, "film": {"formula": "YAlO3", "space_group": "Pnma", "lattice_lengths_A": [5.308, 7.359, 5.168], "face": "(100)", "cells_in_the_ending": 1, "outer_planes_before_relaxing": "O₂, YAl₂O at 1.0 Å, YO at 1.3 Å, O₂ at 2.2 Å", "on_the_relaxed_bare_face": "each element's outermost atom lies at a depth of 0.0 Å for O, 0.6 Å for Y and 1.0 Å for Al", "note": "The lattice lengths are the unstrained crystal's, and the bare levels the strained film's.", "hse06_gap_eV": 7.36, "r2scan_rvv10_gap_without_spin_orbit_coupling_eV": 6.24, "spin_orbit_coupling_included": true, "bare_ionisation_energy_eV": 7.93, "bare_electron_affinity_eV": 0.57}, "fit": "2 cells of YAlO₃(100) on 3 of Li₂Se(110), with [010] along [1-1-2], in 75.2 Å² and 221 atoms; the film is strained by −0.2% and −0.9% in the plane and +0.6% along its normal", "values": {"valence_offset_eV": -2.96, "conduction_offset_eV": 0.72, "work_of_separation_J_per_m2": 0.88, "shortest_distance_across_A": 1.89, "interface_dipole_eV": -0.81, "alignment": "straddling (type I), with the lower conduction edge in Li₂Se and the higher valence edge in Li₂Se"}, "standard_errors": {}, "definitions": {"valence_offset_eV": "The film's valence edge less the substrate's.", "conduction_offset_eV": "The film's conduction edge less the substrate's.", "work_of_separation_J_per_m2": "The energy to part the interface into two relaxed slabs, with the film still strained.", "shortest_distance_across_A": "The shortest distance between an atom of the substrate and one of the film.", "interface_dipole_eV": "How far joining raises the film's levels against the substrate's, from where a common vacuum level puts them."}, "search": ["the learned potential PET-MAD, with D3's dispersion, relaxed 32 placings, and has a work of separation of 0.98 J/m² for this one", "Li₂Se ends, before relaxing and in one cell of its face, in Li₂Se, Li₂Se at 2.1 Å", "YAlO₃ ends, before relaxing and in one cell of its face, in O₂, YAl₂O at 1.0 Å, YO at 1.3 Å, O₂ at 2.2 Å"], "other_endings": [], "bonding": "shortest distance across 1.89 Å (O–Li, the film's atom first); contacts within 1.17 times their covalent radii and 0.7 Å of both atoms' shortest: O–Li 10.6 per nm² at 1.89–2.25 Å, Al–Se 1.3 per nm² at 2.63 Å, Y–Se 4.0 per nm² at 2.79–3.45 Å", "structure": {"cell_A": [[4.21, 5.954, 0.0], [-8.42, 5.954, 0.0], [0.0, 0.0, 50.4]], "symbols": "Li Li Se Li Li Se Li Li Se Li Li Se Li Li Se Li Li Se Li Li Se Li Li Se Li Li Se Li Li Se Li Li Se Li Li Se Li Li Se Li Li Se Li Li Se Li Li Se Li Li Se Li Li Se Li Li Se Li Li Se Li Li Se Li Li Se Li Li Se Li Li Se Li Li Se Li Li Se Li Li Se O O Y O Al Al O Y O O O O Y O Al Al O Y O O O O Y O Al Al O Y O O O O Y O Al Al O Y O O O O Y O Al Al O Y O O O O Y O Al Al O Y O O O O Y O Al Al O Y O O O O Y O Al Al O Y O O O O Y O Al Al O Y O O O O Y O Al Al O Y O O O O Y O Al Al O Y O O O O Y O Al Al O Y O O O O Y O Al Al O Y O O O O Y O Al Al O Y O O", "substrate_atoms": 81, "positions_from_the_learned_potential_A": [[-2.1, 7.28, 6.99], [-6.31, 4.63, 6.99], [-4.21, 5.95, 6.89], [-4.21, 10.44, 8.98], [-4.21, 7.42, 8.97], [-2.1, 8.93, 8.93], [-2.1, 7.44, 11.07], [-6.31, 4.47, 11.07], [-4.21, 5.95, 11.09], [-4.21, 10.42, 13.16], [-4.21, 7.44, 13.16], [-2.1, 8.93, 13.16], [-2.1, 7.44, 15.27], [-2.1, 10.42, 15.27], [-4.21, 5.95, 15.27], [-4.21, 10.42, 17.37], [-4.21, 7.44, 17.37], [-2.1, 8.93, 17.37], [-2.15, 7.45, 19.5], [-6.29, 4.47, 19.51], [-4.21, 5.97, 19.47], [-4.26, 10.44, 21.44], [-4.16, 7.52, 21.61], [-2.07, 8.97, 21.71], [-1.82, 7.44, 23.79], [-3.31, 10.65, 24.56], [-4.1, 6.21, 23.76], [-6.31, 7.28, 6.99], [2.11, 4.63, 6.99], [-8.42, 5.95, 6.89], [0.0, 4.49, 8.98], [-0.0, 1.46, 8.97], [-6.31, 8.93, 8.93], [-6.31, 7.44, 11.07], [2.11, 4.47, 11.07], [-8.42, 5.95, 11.09], [0.0, 4.47, 13.16], [-0.0, 1.49, 13.16], [2.1, 2.98, 13.16], [-6.32, 7.44, 15.27], [2.1, 4.47, 15.27], [0.0, 0.0, 15.27], [0.0, 4.47, 17.37], [-0.0, 1.49, 17.37], [2.1, 2.98, 17.37], [-6.3, 7.4, 19.45], [2.11, 4.43, 19.49], [-4.21, 11.89, 19.38], [0.09, 4.37, 21.73], [-0.1, 1.62, 21.36], [-6.28, 8.8, 21.5], [-6.73, 7.02, 23.64], [2.68, 4.04, 23.71], [3.64, 6.13, 23.17], [2.11, 7.28, 6.99], [-2.1, 4.63, 6.99], [0.0, 5.95, 6.89], [-4.21, 4.49, 8.98], [-0.0, 7.42, 8.97], [-2.1, 2.98, 8.93], [2.11, 7.44, 11.07], [-2.1, 4.47, 11.07], [0.0, 5.95, 11.09], [-4.21, 4.47, 13.16], [0.0, 7.44, 13.16], [-2.1, 2.98, 13.16], [-2.1, 1.49, 15.27], [-2.1, 4.47, 15.27], [-0.0, 5.95, 15.27], [-4.21, 4.47, 17.37], [0.0, 7.44, 17.37], [-2.1, 2.98, 17.37], [2.11, 7.43, 19.46], [-2.14, 4.5, 19.49], [-0.0, 5.94, 19.52], [-4.27, 4.62, 21.69], [0.0, 7.75, 21.2], [-2.2, 3.08, 21.53], [1.59, 6.96, 24.23], [-2.44, 4.07, 23.83], [0.31, 4.49, 24.3], [1.62, 4.85, 43.51], [-0.34, 2.07, 43.51], [3.39, 5.98, 42.86], [-5.27, 7.64, 42.8], [-5.82, 5.9, 42.51], [-3.82, 8.73, 42.51], [1.56, 7.27, 42.6], [1.37, 2.95, 42.41], [-4.93, 9.99, 41.53], [-7.37, 6.53, 41.53], [1.01, 5.06, 40.94], [-0.75, 2.58, 40.94], [-2.92, 10.44, 40.24], [1.74, 2.68, 40.05], [0.35, 1.45, 39.93], [2.44, 4.4, 39.93], [3.15, 6.15, 39.84], [-0.67, 4.39, 39.6], [-4.56, 9.76, 38.81], [-7.04, 6.26, 38.81], [1.39, 4.77, 38.34], [-0.34, 2.31, 38.34], [3.54, 5.87, 37.53], [-5.28, 7.64, 37.35], [-5.98, 5.91, 37.24], [-3.88, 8.88, 37.24], [1.74, 7.15, 37.13], [1.34, 2.97, 36.95], [-4.93, 10.02, 36.14], [-7.41, 6.52, 36.14], [1.01, 5.04, 35.67], [-0.72, 2.58, 35.67], [-2.88, 10.41, 34.86], [1.74, 2.68, 34.68], [0.33, 1.44, 34.57], [2.44, 4.42, 34.57], [3.14, 6.16, 34.46], [-0.67, 4.38, 34.28], [-4.56, 9.76, 33.47], [-7.03, 6.26, 33.47], [1.39, 4.77, 33.0], [-0.34, 2.31, 33.0], [3.54, 5.87, 32.19], [-5.28, 7.64, 32.01], [-5.98, 5.91, 31.9], [-3.88, 8.88, 31.9], [1.74, 7.15, 31.79], [1.34, 2.97, 31.61], [-4.94, 10.03, 30.79], [-7.42, 6.53, 30.8], [1.03, 5.04, 30.32], [-0.72, 2.57, 30.31], [-2.87, 10.41, 29.57], [1.72, 2.7, 29.28], [0.32, 1.43, 29.19], [2.44, 4.45, 29.18], [3.13, 6.18, 29.03], [-0.67, 4.42, 28.96], [-4.53, 9.77, 28.18], [-7.01, 6.24, 28.18], [1.39, 4.79, 27.56], [-0.37, 2.29, 27.51], [3.49, 5.93, 26.66], [-5.1, 7.55, 26.72], [-6.04, 5.89, 26.66], [-3.87, 8.98, 26.69], [1.7, 7.15, 26.22], [1.5, 2.88, 26.3], [-4.95, 9.87, 25.54], [-7.23, 6.67, 25.58], [-2.59, 7.83, 43.51], [-4.55, 5.05, 43.51], [-0.82, 8.96, 42.86], [-1.06, 4.66, 42.8], [-1.61, 2.93, 42.51], [0.39, 5.76, 42.51], [-2.65, 10.25, 42.6], [-2.84, 5.92, 42.41], [-0.72, 7.01, 41.53], [-3.16, 3.55, 41.53], [-3.2, 8.04, 40.94], [-4.96, 5.55, 40.94], [1.29, 7.46, 40.24], [-2.47, 5.66, 40.05], [-3.86, 4.43, 39.93], [-1.77, 7.38, 39.93], [-1.06, 9.13, 39.84], [-4.88, 7.37, 39.6], [-0.35, 6.79, 38.81], [-2.83, 3.28, 38.81], [-2.82, 7.75, 38.34], [-4.55, 5.29, 38.34], [-0.67, 8.85, 37.53], [-1.07, 4.67, 37.35], [-1.77, 2.93, 37.24], [0.33, 5.91, 37.24], [-2.47, 10.13, 37.13], [-2.88, 5.94, 36.95], [-0.72, 7.05, 36.14], [-3.2, 3.55, 36.14], [-3.2, 8.01, 35.67], [-4.93, 5.56, 35.67], [1.33, 7.43, 34.86], [-2.47, 5.66, 34.68], [-3.88, 4.42, 34.57], [-1.77, 7.4, 34.57], [-1.07, 9.13, 34.46], [-4.88, 7.36, 34.28], [-0.35, 6.78, 33.47], [-2.82, 3.28, 33.47], [-2.82, 7.75, 33.0], [-4.55, 5.29, 33.0], [-0.67, 8.85, 32.19], [-1.07, 4.67, 32.01], [-1.77, 2.93, 31.9], [0.33, 5.91, 31.9], [-2.47, 10.13, 31.79], [-2.88, 5.94, 31.61], [-0.72, 7.03, 30.8], [-3.2, 3.55, 30.82], [-3.19, 8.02, 30.34], [-4.94, 5.55, 30.33], [1.33, 7.41, 29.55], [-2.5, 5.68, 29.34], [-3.89, 4.4, 29.23], [-1.76, 7.41, 29.21], [-1.08, 9.14, 29.13], [-4.86, 7.35, 28.97], [-0.31, 6.8, 28.14], [-2.83, 3.22, 28.21], [-2.79, 7.79, 27.64], [-4.58, 5.23, 27.62], [-0.63, 8.83, 26.79], [-1.15, 4.69, 26.85], [-1.9, 2.97, 26.66], [0.2, 5.95, 26.49], [-2.41, 10.09, 26.26], [-2.87, 5.91, 26.24], [-1.02, 7.07, 25.53], [-3.13, 3.67, 25.55]], "relaxed_positions_A": [[-2.1, 7.28, 6.99], [-6.31, 4.63, 6.99], [-4.21, 5.95, 6.89], [-4.21, 10.44, 8.98], [-4.21, 7.42, 8.97], [-2.1, 8.93, 8.93], [-2.1, 7.44, 11.07], [-6.31, 4.47, 11.07], [-4.21, 5.95, 11.09], [-4.21, 10.42, 13.16], [-4.21, 7.44, 13.16], [-2.1, 8.93, 13.16], [-2.1, 7.44, 15.27], [-2.1, 10.42, 15.27], [-4.21, 5.95, 15.27], [-4.21, 10.42, 17.37], [-4.21, 7.44, 17.37], [-2.1, 8.93, 17.37], [-2.16, 7.45, 19.5], [-6.29, 4.46, 19.51], [-4.21, 5.96, 19.49], [-4.25, 10.46, 21.47], [-4.17, 7.51, 21.63], [-2.08, 8.97, 21.74], [-1.79, 7.37, 23.78], [-3.29, 10.63, 24.58], [-4.13, 6.19, 23.79], [-6.31, 7.28, 6.99], [2.11, 4.63, 6.99], [-8.42, 5.95, 6.89], [0.0, 4.49, 8.98], [-0.0, 1.46, 8.97], [-6.31, 8.93, 8.93], [-6.31, 7.44, 11.07], [2.11, 4.47, 11.07], [-8.42, 5.95, 11.09], [0.0, 4.47, 13.16], [0.0, 1.49, 13.16], [2.1, 2.98, 13.16], [-6.32, 7.44, 15.27], [2.1, 4.47, 15.27], [0.0, 0.0, 15.27], [0.0, 4.47, 17.37], [0.0, 1.49, 17.37], [2.1, 2.98, 17.37], [-6.3, 7.4, 19.45], [2.1, 4.43, 19.49], [-4.21, 11.89, 19.39], [0.09, 4.38, 21.73], [-0.11, 1.61, 21.38], [-6.29, 8.8, 21.53], [-6.72, 7.03, 23.64], [2.67, 4.06, 23.73], [3.64, 6.15, 23.23], [2.11, 7.28, 6.99], [-2.1, 4.63, 6.99], [0.0, 5.95, 6.89], [-4.21, 4.49, 8.98], [-0.0, 7.42, 8.97], [-2.1, 2.98, 8.93], [2.11, 7.44, 11.07], [-2.1, 4.47, 11.07], [0.0, 5.95, 11.09], [-4.21, 4.47, 13.16], [0.0, 7.44, 13.16], [-2.1, 2.98, 13.16], [-2.1, 1.49, 15.27], [-2.1, 4.47, 15.27], [0.0, 5.95, 15.27], [-4.21, 4.47, 17.37], [0.0, 7.44, 17.37], [-2.1, 2.98, 17.37], [2.12, 7.43, 19.45], [-2.14, 4.49, 19.49], [-0.0, 5.95, 19.54], [-4.27, 4.62, 21.7], [0.0, 7.78, 21.18], [-2.19, 3.09, 21.55], [1.55, 6.98, 24.25], [-2.46, 4.06, 23.84], [0.32, 4.5, 24.32], [1.62, 4.85, 43.53], [-0.34, 2.07, 43.53], [3.4, 5.98, 42.88], [-5.27, 7.64, 42.82], [-5.81, 5.91, 42.53], [-3.81, 8.73, 42.53], [1.57, 7.27, 42.62], [1.38, 2.95, 42.43], [-4.92, 9.99, 41.55], [-7.36, 6.53, 41.55], [1.01, 5.06, 40.96], [-0.75, 2.58, 40.96], [-2.91, 10.44, 40.26], [1.75, 2.68, 40.07], [0.36, 1.45, 39.95], [2.44, 4.4, 39.95], [3.16, 6.15, 39.86], [-0.67, 4.39, 39.61], [-4.56, 9.76, 38.83], [-7.03, 6.26, 38.83], [1.4, 4.77, 38.36], [-0.34, 2.31, 38.36], [3.55, 5.87, 37.55], [-5.28, 7.64, 37.37], [-5.98, 5.91, 37.26], [-3.87, 8.88, 37.26], [1.74, 7.15, 37.15], [1.34, 2.97, 36.97], [-4.93, 10.02, 36.16], [-7.4, 6.52, 36.16], [1.02, 5.04, 35.69], [-0.72, 2.58, 35.69], [-2.87, 10.41, 34.88], [1.74, 2.68, 34.7], [0.34, 1.44, 34.59], [2.44, 4.42, 34.59], [3.15, 6.16, 34.48], [-0.66, 4.38, 34.3], [-4.55, 9.76, 33.49], [-7.03, 6.26, 33.49], [1.4, 4.77, 33.02], [-0.34, 2.31, 33.02], [3.55, 5.87, 32.21], [-5.28, 7.64, 32.03], [-5.98, 5.91, 31.92], [-3.87, 8.88, 31.92], [1.74, 7.15, 31.81], [1.34, 2.97, 31.63], [-4.94, 10.03, 30.82], [-7.41, 6.54, 30.82], [1.04, 5.04, 30.34], [-0.71, 2.57, 30.33], [-2.87, 10.41, 29.59], [1.72, 2.7, 29.29], [0.32, 1.43, 29.21], [2.44, 4.45, 29.2], [3.13, 6.18, 29.06], [-0.66, 4.42, 28.98], [-4.54, 9.77, 28.2], [-7.0, 6.24, 28.2], [1.39, 4.79, 27.59], [-0.37, 2.29, 27.52], [3.49, 5.93, 26.67], [-5.09, 7.55, 26.74], [-6.04, 5.89, 26.69], [-3.87, 8.99, 26.72], [1.7, 7.15, 26.25], [1.52, 2.88, 26.32], [-4.94, 9.86, 25.55], [-7.23, 6.67, 25.6], [-2.59, 7.83, 43.53], [-4.55, 5.05, 43.53], [-0.81, 8.96, 42.88], [-1.06, 4.66, 42.82], [-1.6, 2.93, 42.53], [0.4, 5.76, 42.53], [-2.64, 10.25, 42.62], [-2.83, 5.92, 42.43], [-0.71, 7.01, 41.55], [-3.15, 3.55, 41.55], [-3.2, 8.04, 40.96], [-4.96, 5.55, 40.96], [1.3, 7.46, 40.26], [-2.46, 5.66, 40.07], [-3.85, 4.43, 39.95], [-1.77, 7.38, 39.95], [-1.05, 9.13, 39.86], [-4.88, 7.37, 39.61], [-0.35, 6.79, 38.83], [-2.82, 3.28, 38.83], [-2.81, 7.75, 38.36], [-4.55, 5.29, 38.36], [-0.66, 8.85, 37.55], [-1.06, 4.67, 37.37], [-1.77, 2.93, 37.26], [0.34, 5.91, 37.26], [-2.47, 10.13, 37.15], [-2.87, 5.94, 36.97], [-0.72, 7.05, 36.16], [-3.19, 3.55, 36.16], [-3.19, 8.01, 35.69], [-4.93, 5.56, 35.69], [1.34, 7.43, 34.88], [-2.47, 5.66, 34.7], [-3.87, 4.42, 34.59], [-1.77, 7.4, 34.59], [-1.06, 9.13, 34.48], [-4.87, 7.36, 34.3], [-0.34, 6.78, 33.49], [-2.82, 3.28, 33.49], [-2.81, 7.75, 33.02], [-4.55, 5.29, 33.02], [-0.66, 8.85, 32.21], [-1.06, 4.67, 32.03], [-1.77, 2.93, 31.92], [0.34, 5.91, 31.92], [-2.47, 10.13, 31.81], [-2.87, 5.94, 31.63], [-0.72, 7.03, 30.82], [-3.19, 3.56, 30.84], [-3.18, 8.02, 30.36], [-4.93, 5.55, 30.35], [1.33, 7.41, 29.57], [-2.5, 5.68, 29.35], [-3.89, 4.4, 29.25], [-1.76, 7.41, 29.23], [-1.08, 9.14, 29.15], [-4.85, 7.35, 28.99], [-0.31, 6.8, 28.16], [-2.83, 3.23, 28.23], [-2.79, 7.8, 27.66], [-4.57, 5.23, 27.64], [-0.63, 8.83, 26.8], [-1.14, 4.69, 26.87], [-1.89, 2.97, 26.68], [0.2, 5.95, 26.52], [-2.41, 10.09, 26.29], [-2.87, 5.91, 26.26], [-1.02, 7.06, 25.54], [-3.11, 3.67, 25.57]], "largest_force_eV_per_A": 0.051}, "notes_on_the_results": {"warnings": ["The joined cell has rearranged, moving an atom of Se in Li₂Se by 1.6 Å, and another search could end elsewhere.", "The crystals have begun to react or mix, and the values include that. These atoms have lost at least half of their shortest bonds to their own crystal, and are bonded to the other: 1 Li of Li₂Se (from Se to O)."]}, "run_times": ["structure search with the learned potential PET-MAD and D3 (221 atoms): 486 s on 16 vCPUs (AMD EPYC).", "r²SCAN+rVV10 potentials and edges of a bulk crystal in our DFT code, 2 runs (3 to 20 atoms): 9 to 11 s each on 16 vCPUs (AMD EPYC).", "HSE06 band edges of a bulk crystal in our DFT code, 2 runs (3 to 20 atoms): 5 to 8 s each on 16 vCPUs (AMD EPYC).", "r²SCAN+rVV10 relaxation of a slab in our DFT code, 3 runs (81 to 221 atoms): 33 to 315 s each on 16 vCPUs (Intel Xeon).", "r²SCAN+rVV10 single point of a slab in our DFT code, 3 runs (81 to 221 atoms): 46 to 261 s each on 16 vCPUs (Intel Xeon)."]}